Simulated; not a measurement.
{"property": "nucleation of a metal on a surface: a small cluster, flat against heaped", "metal": "In", "atoms": 4, "substrate": "hydroxylated α-Al₂O₃(0001), with 15.3 bridging OH per nm²", "series": ["In clusters on hydroxylated α-Al₂O₃(0001), with 15.3 bridging OH per nm², by the number of atoms", "Clusters of 4 atoms on hydroxylated α-Al₂O₃(0001), with 15.3 bridging OH per nm², by the metal", "Clusters of 4 In atoms, by the substrate"], "slab": "The slab was cut from the bulk crystal, with 4 Al–O₃–Al layers, of which the lowest is held. Each outer Al was replaced by three H. Its back is bare and relaxed. Its cell has 154 atoms.", "method": "Plane-wave PAW DFT, with a dipole correction, a 2×2 k-mesh and 0.03 eV of Gaussian smearing, from which the energies are extrapolated to none. r²SCAN+rVV10 (cutoff 570 eV) chose the structures. PBEsol (510 eV) and rev-vdW-DF2 (510 eV) relaxed those again wherever they give a value, with no wider search. All are on r²SCAN+rVV10's lattice. HSE06+D3(BJ) (510 eV) gives single points on r²SCAN+rVV10's structures. In the DFT code each final energy had a search for lower electronic states with collinear spins, which doesn't try every magnetic order. There is no spin–orbit, zero-point or thermal term, and no vibrations were calculated. The free atom is in each method's lowest state, which needn't be the real atom's.", "search": "The learned potentials PET-MAD-S v1.6.0 and PET-OMat-S v1.0.0 (with D3) and a third one relaxed 490 random, grown and altered starts, and any that split or came within 4.3 Å of its periodic image was dropped. r²SCAN+rVV10 at 450 eV on a 1×1 k-mesh shifted off Γ began to relax 19 of their low structures, and went on with 8, of which 3 had the full settings. A potential also chose some of the relaxations' steps, but every structure here ends on DFT's own forces (at most 0.06 eV/Å, or 0.08 in the other relaxed methods).", "definitions": "A cluster is heaped if an atom sits on top of others, or stands over 1.2 Å above one and clearly further from the slab, so an upright one counts. Any other is called flat, and can be tilted, puckered or even three-dimensional. Either may be a saddle. One under which a bond of the slab has parted counts apart, as reacted. Reactions, alloying and defects weren't searched for. But for their difference, the energies are of the lower of flat and heaped, and a positive binding is a gain.", "known_errors": "This method missed our own marks against measurements. In r²SCAN+rVV10, dimers' binding on metals had a median error of 47% (0.09 eV; always guessing the measured median gives 34%), too strong in 6 of 14, with the right sign in 10 of 11 changes over 0.1 eV. Lone atoms' binding, nearly all on metals, had a median error of 26% (0.53 eV; always guessing the measured median gives 15%), too strong in 21 of 26, with the right sign in 48 of 62 changes over 0.1 eV. Whether the flat cluster of six is the lower gave the observed wetting in 50 of 59 pairs, and wrongly said 'wets' in 9 and 'does not wet' in 0, while guessing that metals alone are wetted gets 50. No nitride, silica or passivated face was among these. A search of twice the effort from another seed, on 25 random pairs of this sort, ended over 0.1 eV lower for 8 of 129 structures and as much higher for 1 (by at most 1.2 eV, or 11% of that one's binding against free atoms). It found 6 forms that the first hadn't, and missed 3. With a denser mesh (and a metal one layer thicker) or a wider sheet, the binding per atom of 12 clusters of four against free atoms moved by at most 0.09 eV (2%). Heaped less flat moved by at most 0.11 eV (10% of its mean size), but for one case whose new search missed the lowest heap, by 2.0 eV.", "energies_eV": {"heaped less flat, for the whole cluster (positive if flat is lower)": {"r²SCAN+rVV10": 0.46, "PBEsol": 0.35, "rev-vdW-DF2": 0.42, "HSE06+D3(BJ)": 0.47}, "binding per atom, against lone adatoms": {"r²SCAN+rVV10": 0.72, "PBEsol": 0.84, "rev-vdW-DF2": 0.73, "HSE06+D3(BJ)": 0.63}, "binding of the last atom, against a lone adatom": {"r²SCAN+rVV10": 1.39, "PBEsol": 1.59, "rev-vdW-DF2": 1.43}, "binding per atom, against free atoms": {"r²SCAN+rVV10": 1.71, "PBEsol": 1.71, "rev-vdW-DF2": 1.6, "HSE06+D3(BJ)": 1.73}, "binding against two clusters, of 2 and 2 atoms": {"r²SCAN+rVV10": 1.61, "PBEsol": 1.96, "rev-vdW-DF2": 1.69, "HSE06+D3(BJ)": 1.44}}, "agreement_on_the_sign": {"heaped less flat, for the whole cluster (positive if flat is lower)": "all 4 methods agree", "binding per atom, against lone adatoms": "all 4 methods agree"}, "structures_in_r²SCAN+rVV10": {"surface_cell_ang": [[12.58, 0.0], [-6.29, 10.89]], "flat": {"shape": "planar", "raised_atoms": 0, "distances_between_neighbours_ang": [2.93, 2.97, 3.08, 3.11], "each_atom's_nearest_in_the_slab_ang": ["O 2.47, H 2.69, H 2.83", "O 2.60, H 2.72, H 2.84, H 2.87", "O 2.60, H 2.78", "H 2.45"], "heights_over_the_clean_slab's_highest_atom_but_H_ang": [2.43, 2.57, 2.61, 3.03], "largest_move_of_a_slab_atom_but_H_ang": 0.11, "bader_charge_e": 0.17, "atoms'_Hirshfeld_moments_muB": [0.0, 0.0, 0.0, 0.0], "moment_of_the_cell_muB": 0.0, "highest_filled_and_lowest_empty_level_on_the_mesh_from_the_vacuum_eV": [-3.9, -3.09], "binding_within_the_cluster_lifted_off_and_frozen_eV": 5.05, "binding_of_that_frozen_cluster_to_the_slab_eV": 1.8, "distance_to_its_periodic_image_ang": 8.5, "atoms_from_its_middle_ang": ["In 1.45 -1.50 -0.23", "In 1.57 1.42 -0.09", "In -1.51 -1.49 -0.05", "In -1.50 1.56 0.37"], "nearest_slab_atoms_ang": ["H -0.50 1.19 -1.84", "O 1.16 -1.09 -2.65", "O 1.84 1.52 -2.67", "O -1.81 -1.58 -2.64", "H 0.31 -3.37 -1.79", "H -1.25 -0.79 -2.73", "H 0.35 -0.55 -2.66", "H 0.35 3.33 -1.80", "H 2.58 2.16 -2.67", "H -3.26 0.26 -1.79", "H 3.91 -0.30 -1.80", "O 2.71 -3.12 -2.68", "H -4.19 -1.80 -1.80", "O -0.70 0.99 -2.77", "H 3.47 -2.52 -2.64"]}, "heaped": {"shape": "three-dimensional", "raised_atoms": 1, "distances_between_neighbours_ang": [2.69, 3.08, 3.18, 3.22, 3.23], "each_atom's_nearest_in_the_slab_ang": ["H 4.05", "O 2.35, H 2.61", "O 2.69, H 2.92, H 2.92, H 3.01", "O 2.65, H 2.65, H 2.81, H 3.00"], "heights_over_the_clean_slab's_highest_atom_but_H_ang": [4.7, 2.33, 2.73, 2.6], "largest_move_of_a_slab_atom_but_H_ang": 0.11, "bader_charge_e": 0.15, "atoms'_Hirshfeld_moments_muB": [0.0, 0.0, 0.0, 0.0], "moment_of_the_cell_muB": 0.0, "highest_filled_and_lowest_empty_level_on_the_mesh_from_the_vacuum_eV": [-3.9, -2.84], "binding_within_the_cluster_lifted_off_and_frozen_eV": 4.68, "binding_of_that_frozen_cluster_to_the_slab_eV": 1.72, "distance_to_its_periodic_image_ang": 8.1, "atoms_from_its_middle_ang": ["In 0.01 0.03 1.61", "In 1.26 0.35 -0.76", "In -0.05 -2.53 -0.36", "In -1.22 2.15 -0.49"], "nearest_slab_atoms_ang": ["O 1.21 0.39 -3.11", "H 1.64 -0.47 -3.20", "O -0.73 2.32 -3.08", "H -3.22 2.21 -2.23", "O 0.11 -2.39 -3.05", "H -2.20 4.14 -2.22", "H 2.31 2.57 -2.26", "H -2.31 -2.51 -2.22", "H 0.98 -1.95 -3.04", "H 0.02 2.96 -3.10", "H -1.25 -0.46 -2.21", "H -0.37 -5.17 -2.23", "H 3.17 -2.01 -2.24"]}}, "states_in_HSE06+D3(BJ)": {"flat": {"moment_of_the_cell_muB": 0.0, "highest_filled_and_lowest_empty_level_on_the_mesh_from_the_vacuum_eV": [-3.89, -2.83]}, "heaped": {"moment_of_the_cell_muB": 0.0, "highest_filled_and_lowest_empty_level_on_the_mesh_from_the_vacuum_eV": [-3.93, -2.61]}, "clean slab": {"band_edges_from_the_vacuum_on_a_3x3_mesh_through_Gamma_eV": [-6.32, -0.63]}, "D3's_part_of_heaped_less_flat_which_can_jump_with_coordination_eV": 0.19}, "lone_adatom": {"binding_against_the_free_atom_eV": {"r²SCAN+rVV10": 0.99, "PBEsol": 0.87, "rev-vdW-DF2": 0.88, "HSE06+D3(BJ)": 1.1}, "in_r²SCAN+rVV10": {"each_atom's_nearest_in_the_slab_ang": ["O 2.40, H 2.68"], "heights_over_the_clean_slab's_highest_atom_but_H_ang": [2.33], "largest_move_of_a_slab_atom_but_H_ang": 0.06, "bader_charge_e": 0.11, "atoms'_Hirshfeld_moments_muB": [0.6], "moment_of_the_cell_muB": 1.0, "highest_filled_and_lowest_empty_level_on_the_mesh_from_the_vacuum_eV": [-3.01, -2.09]}}, "free_atom's_unpaired_electrons": {"r²SCAN+rVV10": 1.0, "PBEsol": 1.0, "rev-vdW-DF2": 1.0, "HSE06+D3(BJ)": 1.0}, "clean_slab_in_r²SCAN+rVV10": {"band_edges_from_the_vacuum_on_a_3x3_mesh_through_Gamma_eV": [-5.57, -0.57]}, "other_runs": "Those of the lone adatom, the clean slab and the other references are in this pair's record of two atoms, and each smaller cluster's in its own.", "run_times": ["relaxations with a learned potential, and not DFT, 5 runs (158 atoms): 1 to 16 s each on one shared H100.", "search for a cluster's structures on the learned potential PET-MAD-S v1.6.0 (158 atoms): 1,014 s on 8 vCPUs (AMD EPYC).", "search for a cluster's structures on the learned potential PET-OMat-S v1.0.0 (158 atoms): 2,240 s on 8 vCPUs (AMD EPYC).", "r²SCAN+rVV10 points of a first look at a cluster, in the DFT code, 8 runs (158 atoms): 135 to 698 s each on 8 vCPUs (AMD EPYC, AMD EPYC 9755, Intel Xeon).", "r²SCAN+rVV10 points of a first look at a cluster (first steps chosen on PET-OMat-S v1.0.0, corrected to them), in the DFT code, 7 runs (158 atoms): 153 to 465 s each on 8 vCPUs (AMD EPYC 9755, Intel Xeon).", "r²SCAN+rVV10 points of a first look at a cluster (first steps chosen on PET-MAD-S v1.6.0, corrected to them), in the DFT code, 4 runs (158 atoms): 165 to 442 s each on 8 vCPUs (AMD EPYC, Intel Xeon).", "r²SCAN+rVV10 points that relax a cluster, in the DFT code, 5 runs (158 atoms): 32 to 216 s each on 8 vCPUs (AMD EPYC, Intel Xeon).", "r²SCAN+rVV10 points that relax a cluster (first steps chosen on PET-MAD-S v1.6.0, corrected to them), in the DFT code, 3 runs (158 atoms): 481 to 674 s each on 8 vCPUs (AMD EPYC, Intel Xeon).", "r²SCAN+rVV10 points that relax a cluster, with the search for lower states, in the DFT code, 2 runs (158 atoms): 910 to 1,934 s each on 16 vCPUs (Intel Xeon).", "r²SCAN+rVV10 points that relax a cluster, with the search for lower states (first steps chosen on PET-MAD-S v1.6.0, corrected to them), in the DFT code (158 atoms): 3,896 s on 16 vCPUs (Intel Xeon).", "PBEsol points that relax a cluster, with the search for lower states, in the DFT code, 2 runs (158 atoms): 314 to 338 s each on 16 vCPUs (AMD EPYC, Intel Xeon).", "rev-vdW-DF2 points that relax a cluster, with the search for lower states, in the DFT code, 2 runs (158 atoms): 226 to 427 s each on 16 vCPUs (AMD EPYC).", "HSE06+D3(BJ) single point of a cluster on its slab, with the search for lower states, in the DFT code, 2 runs (158 atoms): 1,016 to 1,262 s each on 32 vCPUs (AMD EPYC, Intel Xeon).", "r²SCAN+rVV10 single points of a cluster lifted off its slab, with the search for lower states, in the DFT code, 2 runs (4 atoms): 86 to 159 s each on 8 vCPUs (AMD EPYC)."]}